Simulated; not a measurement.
{"formula": "Fr4NaCd3F12", "space_group": "Im-3m", "property": "magnetic ground state among collinear orders", "method": {"name": "r²SCAN", "program": "dft", "known_error": "On oxides and halides that come out as metals without a U in our tests, it told rightly whether a magnet has a net moment or is an antiferromagnet in 25 of 44, and gave moments to 32 of 38 that have no magnetic order."}, "notes": ["The moments are spins alone, and a site's is that within a sphere whose radius is about 0.4 of its atom's shortest bond.", "A label such as F1 counts that element's sites, in the structure's order.", "The values with spin–orbit coupling rest on a further run, with no atom moved and the spins started along c. All the others leave it out.", "Nearly all the compounds of Fr from which the hull is built are copies of like elements' compounds, so a missing competing phase is likelier than usual.", "Without a U, r²SCAN can turn an insulating oxide or halide with moments into a metal.", "r²SCAN can give a metal moments that are too large, or that the real one lacks, and can choose the wrong order."], "caution": "Some of these results are doubtful; see the notes after them.", "values": {"magnetic_order": "ferromagnetic", "kind_of_order_is_decided_in_this_method": false, "net_moment_μB_per_formula_unit": 1.0, "magnetisation_T": 0.032, "site_moments_μB": {"Cd": 0.07, "F1": 0.06, "F2": 0.08}, "spin_polarisation_at_fermi_level_percent": -100, "whole_band_gap_of_the_insulating_spin_eV": 5.2, "with_spin_orbit": {"net_spin_moment_μB_per_formula_unit": 0.99}, "without_it_on_the_same_k_points": {"net_spin_moment_μB_per_formula_unit": 1.0}, "list_of_orders": [{"order": "parallel spins", "energy_meV_per_magnetic_atom": 0}, {"order": "no moments", "energy_meV_per_magnetic_atom": 16.0}]}, "structure": {"cell": {"a": 9.032}, "sites": [["Fr", "8c", 0.25, 0.25, 0.25], ["Na", "2a", 0, 0, 0], ["Cd", "6b", 0, 0.5, 0.5], ["F", "12d", 0.25, 0, 0.5], ["F", "12e", 0.2632, 0, 0]], "relaxed_in": "r²SCAN", "starting_structure": "a guess, made by putting other elements into another crystal's structure, with its cell estimated from like compounds, by learned potentials and a fit to DFT's volumes"}, "ground_state": {"method": "r²SCAN", "program": "dft", "energy_above_hull_meV_per_atom": 0}, "notes_on_the_results": {"notes": ["A rougher run with slight opposed spins ended close enough in energy to parallel spins that those may not be the lowest, so the kind of order isn't decided.", "By their coarse meshes of k-points, the list's energies can be several meV off.", "The polarisation is averaged over about 0.1 eV, and is negative since it favours the minority spin.", "The pairs that F bridges at over 140° are Cd–F–Cd at 4.52 Å (180°).", "This is the lowest state found from five collinear starts. The list's distances and energies, per Cd, are from rougher runs with fewer k-points, on the structure relaxed from parallel spins. With the full k-points, and relaxed only where that promised a gain, the best other state lies 19.5 meV per Cd higher. One rougher run, whose opposed spins are slight within the atomic spheres, ended 9.1 meV per Cd above parallel spins, and isn't counted among the other states. So parallel spins may lead by less or not at all.", "The ground state's Fermi level lies about 0.1 eV below a gap of about 4.8 eV, with 1 hole between them for every 20 atoms. A functional without exact exchange, or a high symmetry, can spread out a carrier that the real crystal traps. It is a half-metal, with its gap in the majority spin."]}}